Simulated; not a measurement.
{"formula": "AcSCl", "space_group": "P2_1/c", "property": "effective masses", "method": {"name": "r²SCAN+rVV10 without spin–orbit coupling or phonons, as the bare bands' conductivity masses, averaged over each edge's carriers at 300 K", "program": "The DFT code and BoltzTraP2 26.3.1", "known_error": "In our tests against HSE06 with spin–orbit coupling, r²SCAN's mean masses were 8% off for the electrons of 12 semiconductors and 13% off for the holes of nine, which were mostly too light."}, "notes": ["A carrier's mass is the harmonic mean over directions.", "The distance to the next band is the least at one k-point, among the states within 0.1 eV of the edge.", "Values are capped at 50 mₑ. A heavier mass is only rough, and the interpolation's noise can make it far too light.", "Coordinates of k are in the reciprocal axes of the conventional cell.", "The remaining notes are on the crystal's structure and ground state.", "The gap in r²SCAN+rVV10 is typically 20 to 30% too narrow, by our tests."], "caution": "The crystal's structure or ground state is in some doubt; see the notes after the results.", "values": {"electron_mass_mₑ": 1.9, "electron_masses_by_direction_mₑ": {"along c": 1.2, "along b": 1.6, "normal to the bc plane": 10}, "electron_density_of_states_mass_mₑ": 5.4, "effective_density_of_conduction_states_at_300_K_per_cm3": 3.2e+20, "conduction_bottom_at": "near k = (0.45, 0.28, 0.01)", "distance_to_the_next_conduction_band_eV": 0.0, "hole_mass_mₑ": 1.3, "hole_masses_by_direction_mₑ": {"along b": 0.74, "along c": 1.1, "normal to the bc plane": "over 50"}, "hole_density_of_states_mass_mₑ": 5.9, "effective_density_of_valence_states_at_300_K_per_cm3": 3.6e+20, "valence_top_at": "near k = (0.25, 0, −0.5)", "distance_to_the_next_valence_band_eV": 0.0}, "structure": {"cell": {"a": 7.297, "b": 7.153, "c": 7.351, "beta": 101.17}, "sites": [["Ac", "4e", 0.1967, 0.0352, 0.2896], ["S", "4e", 0.0461, 0.7511, 0.0106], ["Cl", "4e", 0.4587, 0.2133, 0.6219]], "relaxed_in": "r²SCAN+rVV10", "starting_structure": "a guess, made by putting other elements into another crystal's structure, and relaxing or resizing it with learned potentials"}, "ground_state": {"method": "r²SCAN+rVV10", "program": "dft", "energy_above_hull_meV_per_atom": 21, "magnetic_order": "none"}, "notes_on_the_results": {"notes": ["Holes, whose edge lies at a point near k = (0.25, 0, −0.5): 0.74 mₑ along b, 1.07 along c and 120 normal to the bc plane, with a harmonic mean of 1.30. Their density-of-states mass, with all bands and valleys, is 5.87 mₑ. At the edge's own wavevector, the next band lies 0.01 eV lower. Among the states within 0.1 eV of the edge, that vertical distance falls to zero.", "The remaining notes are on the crystal's structure and ground state.", "Started from a learned potential's guess instead, DFT relaxes the crystal into another form, with space group P4/nmm and 29.52 Å³ per atom, which is 8 meV per atom lower.", "Another structure of this formula, one from our own calculations in space group R-3m, lies 21 meV per atom below the crystal."]}, "run_times": {"this_property": ["r²SCAN+rVV10 single point with band energies, 5 runs (12 atoms, 24 k-points): from 9 s (bands at 50 k-points) to 58 s (bands at 320 k-points) on 16 vCPUs, summing to 2.7 min.", "r²SCAN+rVV10 single point with band energies (12 atoms, 24 k-points, bands at 2 k-points): 22 s on 4 vCPUs (AMD EPYC).", "BoltzTraP2, band interpolation and Boltzmann transport (12 atoms, 9 bands, 554 irreducible k-points): 5 s on 4 vCPUs (Intel Xeon).", "Together these used 45 vCPU-minutes."]}}